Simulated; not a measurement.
{"material": "P4₂/mnm IrO₂(100) on F-43m InAs(110)", "family": "metals on semiconductors and insulators", "design": {"substrate": "InAs", "film": "IrO2", "fit": 1}, "method": "One abrupt interface between two stoichiometric slabs in vacuum, at 0 K, with the film strained to the substrate. Indices are on the axes of each space group's standard setting. Each crystal was relaxed beforehand in r²SCAN+rVV10 in VASP. The learned potential PET-MAD ranked its faces and endings, and with D3 chose the arrangement, and but for magnetic metals and some other magnets set the film's thinning and inner displacements and each slab's far face, which DFT holds as they are. r²SCAN+rVV10 in our DFT code (PAW, 480 eV, dipole correction) relaxed up to 6 Å on each side of the interface, and the same atoms of each slab alone, for up to three pairs of endings. The values are those of the pair with the highest work of separation less the cost of its two cuts, which is the potential's less what the bare slabs gain in DFT. Band edges are those of the unstrained bulk crystals in HSE06, plus any spin–orbit shift from r²SCAN in VASP, lined up by the atoms' potentials in each slab's middle, and followed to the interface along any field there.", "check_against_measurements": {"summary": "The barriers were compared with published measurements on 249 pairs, whatever face was measured and with a pair's two barriers related by its measured gap, and were 0.45 eV off for electrons and 0.53 for holes (root mean square), with the largest misses on wide gaps. Their differences between two substrates under one metal beat predicting none, though for electrons only narrowly without the gaps of over 5 eV, but those between two metals on one substrate didn't: they were 0.44 eV off against 0.38, though 70% of those measured at 0.2 eV or more had the right sign. The works were compared with those of 62 pairs, mostly from liquid drops on ceramics or glass and then raised by 28% (the median by which the solid metals' calculated surface energies exceed their liquids' measured surface tensions), and were 0.76 J/m² too high on average, most of all on nitrides, SiC and diamond, and their differences were worse than predicting none (1.04 against 0.54 J/m²). The dipole is unchecked. Where two metals' barriers were calculated to differ by 0.65 eV or more, the measured difference was typically a third of that, so a ranking of metals is the calculation's, and may not hold in real contacts. The 25 electron barriers that were calculated at 0.6 eV or less, with 1.5 eV or more for holes, were 0.5 eV too low on average. About a fifth of the library was added after this comparison: most of its magnets, ordered alloys and semimetals, every crystal of over 24 atoms, and those with Pr, Nd or a noble gas. Eleven electron barriers with those metals, seven of them Cr's, were then 0.77 eV off, or 0.43 without Cr on BN, which was 2.2 eV too low. Three more were stopped unfinished.", "properties": {"electron barrier": {"bar": "missed, with an error in a change of substrate of 0.63 eV, against a bar of 0.40 and 1.31 for predicting no change", "least_change_taken_as_resolved": "0.65 eV"}, "hole barrier": {"bar": "missed, with an error in a change of substrate of 0.80 eV, against a bar of 0.40 and 1.71 for predicting no change", "least_change_taken_as_resolved": "0.8 eV"}}, "failed": {"a barrier's change between two metals on one substrate": "an error of 0.44 eV, against a bar of 0.40 and 0.38 for predicting no change", "work of separation": "an error in a change of 1.04 J/m², against a bar of 0.45 and 0.54 for predicting no change"}}, "known_limit": "Against measurements of liquid metals on crystals with a gap, this method's works of separation did worse than predicting no change. They are those of ideal, clean faces, and can be many times the measured ones, above all on diamond, SiC and nitrides. Our DFT code often warns that a k-mesh, which is shifted off Γ, lacks the crystal's symmetry. For 107 bulk crystals with that warning, the HSE06 gaps were within 0.1 eV of VASP's. Its effect on the slabs is untested.", "warnings": ["Nothing tests how far the two crystals would react in time, or whether this interface could be grown. Other faces, endings or oxygen contents can give very different values."], "caution": "Some of these results are doubtful; see the notes after them.", "substrate": {"formula": "InAs", "space_group": "F-43m", "lattice_lengths_A": [6.088, 6.088, 6.088], "face": "(110)", "cells_in_the_ending": 1, "outer_planes_before_relaxing": "InAs, InAs at 2.2 Å", "on_the_relaxed_bare_face": "each element's outermost atom lies at a depth of 0.0 Å for As and 0.7 Å for In", "hse06_gap_eV": 0.29, "r2scan_rvv10_gap_without_spin_orbit_coupling_eV": 0.12, "spin_orbit_coupling_included": true, "bare_ionisation_energy_eV": 5.13, "bare_electron_affinity_eV": 4.84}, "film": {"formula": "IrO2", "space_group": "P4_2/mnm", "lattice_lengths_A": [4.47, 4.47, 3.159], "face": "(100)", "cells_in_the_ending": 1, "outer_planes_before_relaxing": "O, Ir at 0.9 Å, O at 1.7 Å, O at 2.2 Å", "on_the_relaxed_bare_face": "each element's outermost atom lies at a depth of 0.0 Å for O and 0.9 Å for Ir", "note": "The lattice lengths are the unstrained crystal's, and the bare levels the strained film's.", "bare_work_function_eV": 6.04}, "fit": "2 cells of IrO₂(100) on 1 of InAs(110), with [010] along [1-10], in 26.2 Å² and 58 atoms; the film is strained by −3.6% and −3.7% in the plane and +4.8% along its normal", "values": {"electron_barrier_eV": -0.2, "hole_barrier_eV": 0.49, "work_of_separation_J_per_m2": 1.73, "shortest_distance_across_A": 1.92, "interface_dipole_eV": 1.41}, "standard_errors": {"electron_barrier_eV": 0.2, "hole_barrier_eV": 0.2, "interface_dipole_eV": 0.2}, "definitions": {"electron_barrier_eV": "The substrate's conduction edge less the Fermi level.", "hole_barrier_eV": "The Fermi level less the substrate's valence edge.", "work_of_separation_J_per_m2": "The energy to part the interface into two relaxed slabs, with the film still strained.", "shortest_distance_across_A": "The shortest distance between an atom of the substrate and one of the film.", "interface_dipole_eV": "How far joining raises the film's levels against the substrate's, from where a common vacuum level puts them.", "standard_errors": "Rough allowances for tied endings, a field in a slab, charge in r²SCAN's bands or a semimetal's gap on the k-mesh. They aren't statistical, and leave out the method's own error."}, "search": ["the learned potential PET-MAD, with D3's dispersion, relaxed 32 placings, and has a work of separation of 1.62 J/m² for this one", "InAs ends, before relaxing and in one cell of its face, in InAs, InAs at 2.2 Å", "IrO₂ ends, before relaxing and in one cell of its face, in O, Ir at 0.9 Å, O at 1.7 Å, O at 2.2 Å"], "other_endings": [], "bonding": "shortest distance across 1.92 Å (O–As, the film's atom first); contacts within 1.17 times their covalent radii and 0.7 Å of both atoms' shortest: O–As 3.8 per nm² at 1.92 Å, O–In 7.6 per nm² at 2.15–2.42 Å, Ir–As 3.8 per nm² at 2.39 Å, Ir–In 3.8 per nm² at 2.59 Å", "structure": {"cell_A": [[4.305, 0.0, 0.0], [0.0, 6.088, 0.0], [0.0, 0.0, 50.4]], "symbols": "In As In As In As In As In As In As In As In As In As In As In As O Ir O O Ir O O Ir O O Ir O O Ir O O Ir O O Ir O O Ir O O Ir O O Ir O O Ir O O Ir O", "substrate_atoms": 22, "positions_from_the_learned_potential_A": [[0.0, 0.43, 7.58], [2.16, 1.72, 6.85], [2.16, 3.03, 9.16], [0.01, 4.55, 9.28], [0.0, 0.02, 11.44], [2.16, 1.55, 11.38], [2.15, 3.04, 13.55], [0.0, 4.57, 13.55], [4.3, 6.09, 15.7], [2.15, 1.52, 15.7], [2.15, 3.04, 17.86], [4.3, 4.57, 17.86], [0.0, 0.0, 20.01], [2.15, 1.52, 20.01], [2.15, 3.04, 22.16], [0.0, 4.57, 22.16], [0.02, 0.04, 24.27], [2.17, 1.53, 24.32], [2.12, 3.06, 26.44], [0.01, 4.56, 26.4], [4.25, 5.36, 28.86], [3.0, 1.77, 28.58], [3.79, 5.6, 43.55], [0.04, 1.03, 42.52], [1.0, 5.6, 41.66], [3.22, 1.03, 40.94], [2.24, 5.6, 40.15], [1.31, 1.03, 39.3], [3.47, 5.6, 38.64], [0.08, 1.03, 37.79], [0.99, 5.59, 36.94], [3.14, 1.03, 36.3], [2.23, 5.59, 35.45], [1.32, 1.02, 34.6], [3.46, 5.59, 33.94], [0.08, 1.03, 33.09], [0.98, 5.59, 32.24], [3.18, 1.03, 31.58], [2.41, 5.57, 30.67], [1.55, 0.92, 29.48], [3.79, 2.55, 43.55], [0.04, 4.08, 42.52], [1.0, 2.55, 41.66], [3.22, 4.08, 40.94], [2.24, 2.55, 40.15], [1.31, 4.08, 39.3], [3.47, 2.55, 38.64], [0.08, 4.08, 37.79], [0.99, 2.55, 36.94], [3.14, 4.07, 36.3], [2.23, 2.55, 35.45], [1.32, 4.08, 34.6], [3.48, 2.55, 33.96], [0.08, 4.06, 33.09], [1.04, 2.55, 32.28], [3.14, 4.03, 31.6], [2.27, 2.54, 30.67], [1.48, 4.12, 29.71]], "relaxed_positions_A": [[0.0, 0.43, 7.58], [2.16, 1.72, 6.85], [2.16, 3.03, 9.16], [0.01, 4.55, 9.28], [0.0, 0.02, 11.44], [2.16, 1.55, 11.38], [2.15, 3.04, 13.55], [0.0, 4.57, 13.55], [4.3, 6.09, 15.7], [2.15, 1.52, 15.7], [2.15, 3.04, 17.86], [4.3, 4.57, 17.86], [0.0, 0.0, 20.01], [2.15, 1.52, 20.01], [2.15, 3.04, 22.16], [0.0, 4.57, 22.16], [0.02, 0.04, 24.28], [2.17, 1.53, 24.31], [2.1, 3.05, 26.45], [-0.01, 4.56, 26.4], [4.25, 5.34, 28.88], [3.03, 1.76, 28.57], [3.78, 5.59, 43.59], [0.03, 1.03, 42.55], [0.99, 5.59, 41.69], [3.21, 1.03, 40.98], [2.23, 5.59, 40.19], [1.3, 1.03, 39.34], [3.46, 5.59, 38.67], [0.07, 1.03, 37.83], [0.98, 5.59, 36.98], [3.13, 1.02, 36.34], [2.22, 5.59, 35.47], [1.31, 1.02, 34.62], [3.47, 5.59, 33.97], [0.07, 1.02, 33.11], [0.95, 5.58, 32.25], [3.2, 1.02, 31.59], [2.43, 5.56, 30.7], [1.58, 0.93, 29.49], [3.78, 2.55, 43.59], [0.03, 4.07, 42.55], [0.99, 2.55, 41.69], [3.21, 4.07, 40.98], [2.23, 2.55, 40.19], [1.3, 4.07, 39.34], [3.46, 2.55, 38.67], [0.07, 4.07, 37.83], [0.98, 2.55, 36.98], [3.13, 4.07, 36.34], [2.22, 2.55, 35.47], [1.32, 4.07, 34.61], [3.48, 2.54, 33.99], [0.08, 4.06, 33.12], [1.01, 2.54, 32.3], [3.14, 4.02, 31.66], [2.29, 2.52, 30.71], [1.44, 4.1, 29.8]], "largest_force_eV_per_A": 0.078}, "notes_on_the_results": {"warnings": ["r²SCAN all but closes InAs's gap, so its edges are less sure.", "The Fermi level has reached r²SCAN's own conduction band, whose carriers hold it back, so the barriers are less sure. The edges are read just behind the relaxed atoms.", "A negative barrier's size isn't reliable, since the edges were corrected after the charge had settled, and the k-mesh misses the band's extremum. It means that there is little or no barrier, and that the other is about the gap."]}, "run_times": ["structure search with the learned potential PET-MAD and D3 (58 atoms): 153 s on 16 vCPUs (AMD EPYC).", "r²SCAN+rVV10 potentials and edges of a bulk crystal in our DFT code (2 atoms): 4 s on 16 vCPUs (AMD EPYC).", "HSE06 band edges of a bulk crystal in our DFT code (2 atoms): 6 s on 16 vCPUs (AMD EPYC).", "r²SCAN+rVV10 relaxation of a slab in our DFT code, 3 runs (22 to 58 atoms): 67 to 196 s each on 16 vCPUs (AMD EPYC, Intel Xeon).", "r²SCAN+rVV10 single point of a slab in our DFT code, 3 runs (22 to 58 atoms): 34 to 340 s each on 16 vCPUs (AMD EPYC, Intel Xeon)."]}